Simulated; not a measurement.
{"material": "P4₂/mnm RuIn₃(101) on Pm-3m Ca₃BiN(110)", "family": "junctions of semiconductors and insulators", "design": {"substrate": "Ca3BiN", "film": "RuIn3", "fit": 1}, "method": "One abrupt interface between two stoichiometric slabs in vacuum, at 0 K, with the film strained to the substrate. Indices are on the axes of each space group's standard setting. Each crystal was relaxed beforehand in r²SCAN+rVV10 in VASP. The learned potential PET-MAD ranked its faces and endings, and with D3 chose the arrangement, and but for magnetic metals and some other magnets set the film's thinning and inner displacements and each slab's far face, which DFT holds as they are. r²SCAN+rVV10 in our DFT code (PAW, 480 eV, dipole correction) relaxed up to 6 Å on each side of the interface, and the same atoms of each slab alone, for up to three pairs of endings. The values are those of the pair with the highest work of separation less the cost of its two cuts, which is the potential's less what the bare slabs gain in DFT. Band edges are those of the unstrained bulk crystals in HSE06, plus any spin–orbit shift, lined up by the atoms' potentials in each slab's middle, and followed to the interface along any field there. The spin–orbit shifts of Ca₃BiN are HSE06's own, on that build. They're how far the whole zone's edges move, against the mean potential, when the coupling is turned on. The spin–orbit shifts of RuIn₃ are from r²SCAN in VASP.", "check_against_measurements": {"summary": "The valence offsets were compared with published measurements on 103 pairs, whatever face was measured, and the conduction offsets on 40, many of them derived from measured gaps. They were 0.91 and 0.93 eV off (root mean square). Half of the valence offsets were within 0.38 eV, but 19 missed by over 1 eV, and the worst by 3.9 eV. Sorted afterwards, those with a face that is said to be made neutral by a partly filled plane, or with a warning of a field, did no better than predicting no change, and those with a gap of over 6 eV were about 1.2 eV off. The work and the dipole are unchecked. About a fifth of the library was added after this comparison: most of its magnets, ordered alloys and semimetals, every crystal of over 24 atoms, and those with Pr, Nd or a noble gas.", "properties": {"valence offset": {"bar": "missed, with a mean error in a change of 0.92 eV, against a bar of 0.35 and 1.76 for predicting no change", "least_change_taken_as_resolved": "0.95 eV"}, "conduction offset": {"bar": "missed, with a mean error in a change of 0.70 eV, against a bar of 0.35 and 1.42 for predicting no change", "least_change_taken_as_resolved": "0.95 eV"}}}, "warnings": ["Nothing tests how far the two crystals would react in time, or whether this interface could be grown. Other faces, endings or oxygen contents can give very different values."], "caution": "Some of these results are doubtful; see the notes after them.", "substrate": {"formula": "Ca3BiN", "space_group": "Pm-3m", "lattice_lengths_A": [4.877, 4.877, 4.877], "face": "(110)", "cells_in_the_ending": 1, "outer_planes_before_relaxing": "Ca, CaBiN at 1.7 Å (the cut goes through a plane of Ca₂, and leaves it partly filled, with Ca)", "on_the_relaxed_bare_face": "each element's outermost atom lies at a depth of 0.0 Å for Ca, 1.3 Å for Bi and 1.4 Å for N", "hse06_gap_eV": 0.6, "r2scan_rvv10_gap_without_spin_orbit_coupling_eV": 0.7, "spin_orbit_coupling_included": true, "bare_ionisation_energy_eV": 1.73, "bare_electron_affinity_eV": 1.13}, "film": {"formula": "RuIn3", "space_group": "P4_2/mnm", "lattice_lengths_A": [7.008, 7.008, 7.279], "face": "(101)", "cells_in_the_ending": 1, "outer_planes_before_relaxing": "In, In₂ at 0.5 Å, Ru₂ at 1.7 Å, In₂ at 2.1 Å (the cut goes through a plane of In₂, and leaves it partly filled, with In)", "on_the_relaxed_bare_face": "each element's outermost atom lies at a depth of 0.0 Å for In and 1.6 Å for Ru", "note": "The lattice lengths are the unstrained crystal's, and the bare levels the strained film's.", "hse06_gap_eV": 0.54, "r2scan_rvv10_gap_without_spin_orbit_coupling_eV": 0.38, "spin_orbit_coupling_included": true, "bare_ionisation_energy_eV": 4.54, "bare_electron_affinity_eV": 4.0}, "fit": "1 cell of RuIn₃(101) on 2 of Ca₃BiN(110), with [010] along [1-10], in 67.3 Å² and 150 atoms; the film is strained by −1.6% and −3.5% in the plane and +1.8% along its normal", "values": {"valence_offset_eV": -0.24, "conduction_offset_eV": -0.3, "work_of_separation_J_per_m2": 1.53, "shortest_distance_across_A": 2.23, "interface_dipole_eV": 2.57, "alignment": "staggered (type II), with the lower conduction edge in RuIn₃ and the higher valence edge in Ca₃BiN"}, "standard_errors": {"work_of_separation_J_per_m2": 0.01, "valence_offset_eV": 0.01, "conduction_offset_eV": 0.01, "interface_dipole_eV": 0.11, "shortest_distance_across_A": 0.05}, "definitions": {"valence_offset_eV": "The film's valence edge less the substrate's.", "conduction_offset_eV": "The film's conduction edge less the substrate's.", "work_of_separation_J_per_m2": "The energy to part the interface into two relaxed slabs, with the film still strained.", "shortest_distance_across_A": "The shortest distance between an atom of the substrate and one of the film.", "interface_dipole_eV": "How far joining raises the film's levels against the substrate's, from where a common vacuum level puts them.", "standard_errors": "Rough allowances for tied endings, a field in a slab, charge in r²SCAN's bands or a semimetal's gap on the k-mesh. They aren't statistical, and leave out the method's own error."}, "search": ["the learned potential PET-MAD, with D3's dispersion, relaxed 48 placings of 3 pairs of endings, and has a work of separation of 1.59 J/m² for this one", "Ca₃BiN ends, before relaxing and in one cell of its face, in Ca, CaBiN at 1.7 Å (the cut goes through a plane of Ca₂, and leaves it partly filled, with Ca)", "RuIn₃ ends, before relaxing and in one cell of its face, in In, In₂ at 0.5 Å, Ru₂ at 1.7 Å, In₂ at 2.1 Å (the cut goes through a plane of In₂, and leaves it partly filled, with In)"], "other_endings": ["in the same DFT with RuIn₃ ending in In, In₂ at 0.4 Å, Ru₂ at 0.8 Å, In₂ at 2.0 Å (the cut goes through a plane of In₂, and leaves it partly filled, with In), which ranks 0.07 J/m² behind: valence offset −0.25 eV, conduction offset −0.32 eV, dipole +2.36 eV and work of separation 1.51 J/m², with a bare ionisation energy of 4.35 eV for RuIn₃ and In–N nearest across (its joined cell's furthest atom, of In, moved 0.77 Å; less sure, for next to no gap in the joined cell and states deep in a bare slab's gap)", "in the same DFT with RuIn₃ ending in In, In at 0.5 Å, In at 1.1 Å, Ru₂ at 2.3 Å (the cut goes through a plane of In₂, and leaves it partly filled, with In), which ranks 0.27 J/m² behind: valence offset −0.37 eV, conduction offset −0.44 eV, dipole +2.22 eV and work of separation 1.18 J/m², with a bare ionisation energy of 4.33 eV for RuIn₃ and In–N nearest across (its joined cell's furthest atom, of In, moved 0.85 Å; less sure, for next to no gap in the joined cell and states deep in a bare slab's gap)", "another pair of endings ties with the first, in this ranking or in the potential's alone, so its values could have come first"], "bonding": "shortest distance across 2.23 Å (In–N, the film's atom first); contacts within 1.17 times their covalent radii and 0.7 Å of both atoms' shortest: In–N 1.5 per nm² at 2.23 Å, In–Bi 3.0 per nm² at 2.89–3.03 Å, Ru–Ca 5.9 per nm² at 3.07–3.74 Å, In–Ca 13.4 per nm² at 3.07–3.68 Å", "structure": {"cell_A": [[0.0, 6.897, 0.0], [-9.754, 0.0, 0.0], [0.0, 0.0, 64.0]], "symbols": "Ca Ca Bi N Ca Ca Ca Bi N Ca Ca Ca Bi N Ca Ca Ca Bi N Ca Ca Ca Bi N Ca Ca Ca Bi N Ca Ca Ca Bi N Ca Ca Ca Bi N Ca Ca Ca Bi N Ca Ca Ca Bi N Ca Ca Ca Bi N Ca Ca Ca Bi N Ca Ca Ca Bi N Ca Ca Ca Bi N Ca In In In Ru Ru In In In In In In Ru Ru In In In In In In Ru Ru In In In In In In Ru Ru In In In In In In Ru Ru In In In In In In Ru Ru In In In In In In Ru Ru In In In In In In Ru Ru In In In In In In Ru Ru In In In In In In Ru Ru In In In", "substrate_atoms": 70, "positions_from_the_learned_potential_A": [[-2.44, 5.34, 7.32], [-4.88, 3.28, 8.64], [-4.88, 6.81, 8.68], [-2.44, 3.6, 8.68], [-2.44, 1.62, 10.21], [-2.44, 5.09, 10.51], [-4.88, 0.01, 12.1], [-4.88, 3.4, 12.11], [-2.44, 0.01, 12.11], [-2.44, 5.17, 13.81], [-2.44, 1.72, 13.81], [-4.88, 3.45, 15.53], [-4.88, 0.0, 15.53], [-2.44, 3.45, 15.53], [-2.44, 1.72, 17.25], [-2.44, 5.17, 17.25], [-4.88, 0.0, 18.98], [-4.88, 3.45, 18.98], [-2.44, 0.0, 18.98], [-2.44, 5.17, 20.7], [-2.44, 1.72, 20.7], [-4.88, 3.45, 22.43], [-4.88, 0.0, 22.43], [-2.44, 3.45, 22.43], [-2.44, 1.72, 24.15], [-2.44, 5.17, 24.15], [-4.88, 0.02, 25.77], [-4.88, 3.42, 25.81], [-2.45, 0.01, 25.85], [-2.52, 5.09, 27.49], [-2.51, 1.72, 27.69], [-4.67, 3.26, 29.92], [-4.85, 6.79, 29.06], [-2.43, 3.6, 29.25], [-2.38, 5.28, 30.89], [-7.32, 5.34, 7.32], [-9.75, 3.28, 8.64], [-0.0, 6.81, 8.68], [-7.32, 3.6, 8.68], [-7.31, 1.62, 10.21], [-7.31, 5.09, 10.51], [-9.75, 0.01, 12.1], [-0.0, 3.4, 12.11], [-7.32, 0.01, 12.11], [-7.32, 5.17, 13.81], [-7.32, 1.72, 13.81], [0.0, 3.45, 15.53], [0.0, 0.0, 15.53], [-7.32, 3.45, 15.53], [-7.32, 1.72, 17.25], [-7.32, 5.17, 17.25], [0.0, 0.0, 18.98], [0.0, 3.45, 18.98], [-7.32, 0.0, 18.98], [-7.32, 5.17, 20.7], [-7.32, 1.72, 20.7], [0.0, 3.45, 22.43], [0.0, 0.0, 22.43], [-7.32, 3.45, 22.43], [-7.32, 1.72, 24.15], [-7.32, 5.17, 24.15], [-0.0, 0.02, 25.85], [-9.74, 3.44, 25.89], [-7.31, 6.87, 25.89], [-7.19, 5.03, 27.51], [-7.23, 1.66, 27.71], [-0.13, 3.34, 29.38], [-0.08, 6.87, 29.16], [-7.26, 3.46, 29.39], [-7.62, 5.31, 30.78], [-7.11, 5.65, 56.68], [-4.02, 4.74, 56.44], [-9.04, 3.25, 56.5], [-0.15, 1.23, 54.99], [-5.14, 6.73, 55.08], [-7.26, 1.31, 54.81], [-2.41, 6.85, 54.83], [-9.3, 5.67, 54.46], [-4.33, 2.32, 54.75], [-1.51, 3.27, 54.0], [-6.31, 4.63, 53.82], [-8.52, 3.33, 53.46], [-3.64, 4.66, 53.5], [-4.79, 6.89, 52.38], [-9.7, 1.16, 52.32], [-1.95, 5.72, 51.82], [-6.83, 2.26, 51.8], [-8.86, 4.64, 51.25], [-3.98, 3.37, 51.24], [-5.2, 1.2, 50.05], [-0.31, 6.78, 50.05], [-2.52, 1.23, 49.64], [-7.4, 6.79, 49.63], [-4.47, 5.72, 49.24], [-9.35, 2.27, 49.24], [-6.44, 3.31, 48.83], [-1.55, 4.64, 48.85], [-3.76, 3.34, 48.42], [-8.65, 4.66, 48.42], [-0.1, 6.8, 47.23], [-4.98, 1.17, 47.23], [-7.01, 5.72, 46.67], [-2.13, 2.27, 46.67], [-4.16, 4.64, 46.11], [-9.04, 3.37, 46.1], [-0.51, 1.2, 44.91], [-5.38, 6.78, 44.91], [-7.59, 1.23, 44.5], [-2.71, 6.79, 44.49], [-9.54, 5.72, 44.1], [-4.66, 2.27, 44.1], [-1.75, 3.31, 43.69], [-6.62, 4.64, 43.71], [-8.82, 3.34, 43.28], [-3.96, 4.66, 43.28], [-5.16, 6.8, 42.09], [-0.29, 1.17, 42.09], [-2.32, 5.72, 41.53], [-7.19, 2.27, 41.53], [-9.23, 4.64, 40.97], [-4.35, 3.37, 40.96], [-5.57, 1.2, 39.77], [-0.68, 6.78, 39.77], [-2.89, 1.23, 39.36], [-7.77, 6.79, 39.35], [-4.85, 5.72, 38.96], [-9.72, 2.27, 38.96], [-6.81, 3.31, 38.55], [-1.92, 4.64, 38.57], [-4.13, 3.34, 38.14], [-9.02, 4.66, 38.14], [-0.46, 6.78, 36.92], [-5.31, 1.21, 36.95], [-7.35, 5.75, 36.45], [-2.48, 2.26, 36.37], [-4.47, 4.62, 35.88], [-9.4, 3.41, 35.81], [-0.8, 1.2, 34.64], [-5.67, 6.79, 34.73], [-7.87, 1.23, 34.26], [-2.96, 6.72, 34.21], [-0.07, 5.76, 33.62], [-4.93, 2.24, 33.7], [-2.05, 3.36, 33.41], [-6.89, 4.58, 33.65], [-9.1, 3.35, 33.04], [-4.28, 4.67, 33.17], [-5.22, 6.86, 31.95], [-0.58, 1.29, 31.86], [-7.44, 2.19, 31.22]], "relaxed_positions_A": [[-2.44, 5.34, 7.32], [-4.88, 3.28, 8.64], [-4.88, 6.81, 8.68], [-2.44, 3.6, 8.68], [-2.44, 1.62, 10.21], [-2.44, 5.09, 10.51], [-4.88, 0.01, 12.1], [-4.88, 3.4, 12.11], [-2.44, 0.01, 12.11], [-2.44, 5.17, 13.81], [-2.44, 1.72, 13.81], [-4.88, 3.45, 15.53], [-4.88, 0.0, 15.53], [-2.44, 3.45, 15.53], [-2.44, 1.72, 17.25], [-2.44, 5.17, 17.25], [-4.88, 0.0, 18.98], [-4.88, 3.45, 18.98], [-2.44, 0.0, 18.98], [-2.44, 5.17, 20.7], [-2.44, 1.72, 20.7], [-4.88, 3.45, 22.43], [-4.88, 0.0, 22.43], [-2.44, 3.45, 22.43], [-2.44, 1.72, 24.15], [-2.44, 5.17, 24.15], [-4.87, 0.02, 25.78], [-4.88, 3.43, 25.84], [-2.45, 0.01, 25.85], [-2.5, 5.1, 27.51], [-2.49, 1.71, 27.69], [-4.69, 3.3, 29.79], [-4.85, 6.81, 29.09], [-2.42, 3.57, 29.22], [-2.33, 5.21, 30.9], [-7.32, 5.34, 7.32], [-9.75, 3.28, 8.64], [-0.0, 6.81, 8.68], [-7.32, 3.6, 8.68], [-7.31, 1.62, 10.21], [-7.31, 5.09, 10.51], [-9.75, 0.01, 12.1], [-0.0, 3.4, 12.11], [-7.32, 0.01, 12.11], [-7.32, 5.17, 13.81], [-7.32, 1.72, 13.81], [0.0, 3.45, 15.53], [0.0, 0.0, 15.53], [-7.32, 3.45, 15.53], [-7.32, 1.72, 17.25], [-7.32, 5.17, 17.25], [0.0, 0.0, 18.98], [0.0, 3.45, 18.98], [-7.32, 0.0, 18.98], [-7.32, 5.17, 20.7], [-7.32, 1.72, 20.7], [0.0, 3.45, 22.43], [0.0, 0.0, 22.43], [-7.32, 3.45, 22.43], [-7.32, 1.72, 24.15], [-7.32, 5.17, 24.15], [-0.0, 0.02, 25.86], [-9.73, 3.44, 25.89], [-7.31, 6.87, 25.9], [-7.21, 5.05, 27.52], [-7.24, 1.65, 27.7], [-0.12, 3.33, 29.36], [-0.05, 6.87, 29.19], [-7.25, 3.46, 29.39], [-7.6, 5.29, 30.81], [-7.09, 5.63, 56.68], [-4.0, 4.72, 56.44], [-9.02, 3.23, 56.5], [-0.13, 1.21, 54.99], [-5.12, 6.71, 55.08], [-7.24, 1.29, 54.81], [-2.4, 6.82, 54.83], [-9.28, 5.65, 54.46], [-4.31, 2.3, 54.75], [-1.49, 3.24, 54.0], [-6.29, 4.6, 53.82], [-8.5, 3.31, 53.46], [-3.62, 4.64, 53.5], [-4.77, 6.87, 52.38], [-9.68, 1.13, 52.32], [-1.93, 5.69, 51.82], [-6.81, 2.24, 51.8], [-8.84, 4.62, 51.25], [-3.96, 3.35, 51.24], [-5.18, 1.18, 50.05], [-0.29, 6.76, 50.05], [-2.5, 1.2, 49.64], [-7.38, 6.77, 49.63], [-4.46, 5.69, 49.24], [-9.33, 2.25, 49.24], [-6.42, 3.29, 48.83], [-1.53, 4.62, 48.85], [-3.74, 3.32, 48.42], [-8.63, 4.63, 48.42], [-0.08, 6.77, 47.23], [-4.96, 1.14, 47.23], [-6.99, 5.7, 46.67], [-2.11, 2.25, 46.67], [-4.14, 4.62, 46.11], [-9.02, 3.35, 46.1], [-0.49, 1.18, 44.91], [-5.36, 6.76, 44.91], [-7.57, 1.2, 44.5], [-2.69, 6.77, 44.49], [-9.52, 5.69, 44.1], [-4.64, 2.25, 44.1], [-1.73, 3.29, 43.69], [-6.6, 4.62, 43.71], [-8.8, 3.32, 43.28], [-3.94, 4.63, 43.28], [-5.14, 6.77, 42.09], [-0.27, 1.14, 42.09], [-2.3, 5.7, 41.53], [-7.18, 2.25, 41.53], [-9.21, 4.62, 40.97], [-4.33, 3.35, 40.96], [-5.55, 1.18, 39.77], [-0.66, 6.76, 39.77], [-2.87, 1.2, 39.36], [-7.75, 6.77, 39.35], [-4.83, 5.69, 38.96], [-9.7, 2.25, 38.96], [-6.79, 3.29, 38.55], [-1.9, 4.62, 38.57], [-4.11, 3.32, 38.14], [-9.0, 4.63, 38.14], [-0.45, 6.77, 36.93], [-5.31, 1.19, 36.95], [-7.36, 5.75, 36.42], [-2.49, 2.21, 36.36], [-4.48, 4.62, 35.89], [-9.44, 3.4, 35.81], [-0.8, 1.18, 34.62], [-5.68, 6.77, 34.68], [-7.89, 1.23, 34.31], [-2.97, 6.69, 34.21], [-0.07, 5.73, 33.63], [-4.95, 2.24, 33.69], [-2.07, 3.34, 33.45], [-6.91, 4.54, 33.71], [-9.13, 3.32, 33.03], [-4.32, 4.66, 33.17], [-5.19, 6.86, 31.96], [-0.57, 1.26, 31.88], [-7.41, 2.24, 31.24]], "largest_force_eV_per_A": 0.071}, "notes_on_the_results": {"warnings": ["Ca₃BiN's bare levels, and so the dipole, are those of its partly filled plane, and may be far from a real surface's. So may the line-up, where the crystals hardly bond.", "Alone, the slab of RuIn₃ has states deep in its gap, as a face that isn't fully reconstructed does. Its bare levels, the dipole and the work may therefore be far from a real surface's, and so may the line-up where the crystals hardly bond.", "The joined cell has next to no gap in r²SCAN, so the offsets depend on how the states there are filled.", "The comparison with measurements had no search of the whole zone, and took every spin–orbit shift from r²SCAN, so it doesn't test how the edges of Ca₃BiN are found here."]}, "run_times": ["structure search with the learned potential PET-MAD and D3 (150 atoms): 343 s on 16 vCPUs (AMD EPYC).", "r²SCAN+rVV10 potentials and edges of a bulk crystal in our DFT code, 2 runs (5 to 16 atoms): 5 to 7 s each on 16 vCPUs (AMD EPYC).", "HSE06 band edges of a bulk crystal in our DFT code (5 atoms): 7 s on 16 vCPUs (AMD EPYC).", "HSE06 band edges of a bulk crystal in our DFT code (16 atoms): 5 s on 60 vCPUs (AMD EPYC).", "r²SCAN+rVV10 relaxation of a slab in our DFT code, 7 runs (70 to 150 atoms): 54 to 1,127 s each on 16 vCPUs (AMD EPYC, Intel Xeon).", "r²SCAN+rVV10 single point of a slab in our DFT code, 7 runs (70 to 150 atoms): 32 to 795 s each on 16 vCPUs (AMD EPYC, Intel Xeon).", "HSE06 band edges of Ca₃BiN, at listed points and over the zone, in our DFT code (5 atoms): 8 s on 16 vCPUs (AMD EPYC).", "HSE06 band edges of Ca₃BiN over the zone, without and with spin–orbit coupling, each started from r²SCAN, in our DFT code (5 atoms): 58 s on 16 vCPUs (Intel Xeon).", "HSE06 band edges of RuIn₃, at listed points and over the zone, in our DFT code (16 atoms): 15 s on 16 vCPUs (Intel Xeon)."]}